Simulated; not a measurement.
{"material": "amorphous Ge₁₃Si₅Te₇₂.₂Se₉.₈", "family": "chalcogenide glasses", "design": {"Ge": 13, "As": 0, "Sb": 0, "Si": 5, "Ga": 0, "chalcogens": {"Te": 88, "Se": 12}}, "nominal_atomic_percent": {"Ge": 13, "Si": 5, "Te": 72.16, "Se": 9.84}, "method": "One small cell of this glass, which a learned potential quenched from the melt. r²SCAN-D3 in the DFT code relaxed the atoms without spin, in a cell whose volume the potential had set, and HSE06 was run on the result. A gap lies between a cell's highest filled and lowest empty levels at Γ. The gap without tail states leaves about four orbitals per hundred atoms out of each band. The formation energy is from the elements' crystals, with no correction. The quench is many orders of magnitude faster than any real melt's, and the glass has no hydrogen or pores, so a deposited film may be denser or lighter. This composition may crystallise or unmix when it is really melted. In tests r²SCAN-D3 lowered the potential's resting cells by 20 to 75 meV/atom, so the potential's structures are approximate.", "check_against_measurements": "None of these values has been checked against measurements.", "atoms_in_the_cell": {"Ge": 10, "Se": 8, "Si": 4, "Te": 57}, "shows_crystalline_order": false, "formation_energy_ev_per_atom": 0.034, "r2scan_gap_ev": 0.542, "r2scan_gap_without_tail_states_ev": 1.045, "hse06_gap_ev": 0.867, "hse06_gap_without_tail_states_ev": 1.401, "relaxation": {"converged": true, "steps": 21, "energy_change_ev": -2.947, "largest_force_left_ev_per_angstrom": 0.059}, "structure_from_the_learned_potential": {"cubic_cell_side_angstrom": 14.127, "positions_angstrom": {"Ge": [[12.505, 6.634, 1.337], [13.803, 7.453, 11.774], [12.504, 5.607, 9.41], [2.158, 10.282, 11.308], [13.234, 10.035, 2.79], [1.33, 11.845, 0.817], [13.548, 3.648, 13.497], [2.465, 3.063, 3.015], [8.374, 5.574, 1.313], [11.778, 13.125, 3.231]], "Se": [[14.051, 5.067, 11.255], [0.894, 9.365, 6.86], [3.597, 10.145, 9.402], [13.1, 1.751, 9.418], [0.262, 11.177, 10.142], [13.458, 1.227, 5.792], [1.13, 9.613, 1.608], [1.908, 8.141, 12.291]], "Si": [[4.431, 4.954, 5.236], [12.539, 2.575, 7.418], [12.702, 2.548, 4.094], [1.702, 10.874, 8.371]], "Te": [[3.816, 4.463, 13.325], [7.226, 1.888, 14.074], [6.967, 4.858, 5.355], [9.581, 13.167, 8.869], [9.976, 7.343, 6.759], [3.103, 8.946, 5.506], [3.694, 5.5, 2.909], [9.07, 10.86, 4.575], [6.133, 10.012, 12.239], [10.261, 4.05, 12.295], [3.205, 11.897, 13.094], [10.018, 2.468, 7.048], [6.017, 0.369, 3.758], [1.721, 2.66, 9.169], [9.686, 13.57, 4.753], [6.994, 3.519, 2.243], [10.009, 4.877, 9.671], [10.645, 12.093, 11.157], [5.886, 8.308, 3.552], [8.505, 7.777, 2.699], [4.192, 4.134, 9.126], [9.848, 9.414, 10.796], [12.766, 1.139, 2.015], [3.457, 6.533, 6.953], [0.723, 5.657, 0.695], [0.714, 14.074, 11.905], [11.006, 1.303, 12.112], [6.303, 0.943, 7.559], [10.192, 10.097, 7.015], [7.285, 9.617, 9.76], [7.502, 11.612, 1.467], [9.694, 0.639, 0.35], [5.294, 3.0, 11.469], [5.172, 6.977, 13.316], [1.892, 13.092, 7.171], [7.258, 7.06, 7.109], [13.43, 4.921, 7.081], [10.385, 3.522, 4.456], [1.634, 2.018, 13.458], [5.104, 10.202, 1.667], [2.098, 13.365, 2.815], [3.029, 0.212, 9.367], [12.863, 8.176, 9.445], [10.842, 4.537, 1.454], [4.297, 0.449, 1.557], [6.217, 12.31, 7.327], [11.182, 11.199, 1.457], [7.696, 0.856, 9.958], [13.643, 11.879, 4.605], [7.218, 12.5, 12.952], [3.413, 2.678, 5.525], [11.891, 8.148, 13.446], [5.025, 12.139, 4.866], [0.203, 4.446, 3.781], [7.783, 6.143, 12.959], [12.396, 7.765, 3.702], [13.228, 12.561, 13.75]]}}, "structure_relaxed_by_dft": {"cubic_cell_side_angstrom": 14.127, "positions_angstrom": {"Ge": [[12.558, 6.507, 1.286], [13.885, 7.403, 11.779], [12.569, 5.575, 9.303], [2.172, 10.38, 11.393], [13.177, 9.985, 2.78], [1.306, 11.94, 0.776], [13.822, 3.648, 13.418], [2.404, 3.643, 2.843], [8.518, 5.793, 1.077], [11.573, 12.932, 3.158]], "Se": [[0.056, 5.084, 11.145], [1.135, 9.296, 6.687], [3.616, 10.091, 9.489], [13.201, 1.992, 9.548], [0.312, 11.206, 10.106], [13.31, 1.002, 5.979], [1.058, 9.708, 1.588], [1.823, 8.301, 12.519]], "Si": [[4.167, 5.152, 5.429], [12.557, 2.566, 7.507], [12.464, 2.171, 4.22], [1.755, 10.747, 8.36]], "Te": [[3.973, 4.751, 12.436], [6.698, 2.325, 0.061], [6.785, 5.298, 5.258], [10.307, 13.358, 9.117], [9.821, 7.275, 6.863], [3.58, 8.88, 6.082], [2.928, 6.262, 3.552], [9.344, 10.529, 4.604], [6.171, 10.195, 12.248], [10.664, 4.094, 12.343], [3.29, 11.949, 13.197], [10.033, 2.343, 7.38], [6.273, 13.919, 3.102], [1.977, 2.551, 9.001], [9.485, 13.289, 4.674], [6.445, 4.383, 1.912], [10.034, 5.135, 9.901], [10.789, 11.697, 11.229], [6.106, 7.7, 3.393], [8.772, 7.867, 2.638], [4.702, 3.476, 8.456], [9.861, 9.179, 10.407], [12.525, 0.942, 2.022], [3.824, 6.456, 7.618], [0.83, 5.738, 0.592], [0.634, 0.295, 12.018], [10.372, 1.279, 12.496], [6.512, 0.456, 7.668], [9.836, 9.988, 7.357], [7.301, 10.012, 9.745], [7.27, 11.5, 1.694], [9.181, 1.245, 0.858], [5.838, 3.386, 10.988], [5.371, 7.172, 13.02], [2.033, 12.901, 7.045], [7.068, 6.928, 7.523], [13.403, 4.898, 6.905], [10.058, 2.921, 4.676], [1.985, 2.205, 13.471], [5.059, 9.958, 1.802], [1.948, 13.532, 2.815], [2.865, 0.026, 9.363], [13.04, 8.145, 9.445], [10.831, 4.499, 1.567], [4.099, 0.56, 1.473], [6.308, 11.931, 6.858], [11.2, 11.029, 1.366], [7.832, 0.346, 10.036], [13.389, 11.757, 4.65], [7.286, 12.633, 13.185], [3.579, 2.756, 5.174], [11.796, 7.888, 13.313], [4.404, 12.696, 5.024], [13.91, 4.134, 3.748], [7.963, 6.42, 12.686], [12.567, 7.659, 3.642], [13.271, 12.775, 13.665]]}}, "run_times": ["a learned potential's quench at 0.5 K/ps in LAMMPS, 4 melts to a run, 4 runs (399 to 401 atoms): 4,698 to 5,566 s each on 4 vCPUs (AMD EPYC, Intel Xeon).", "a learned potential's quench of 6 small cells in LAMMPS (79 atoms): 200 s on 4 vCPUs (AMD EPYC).", "r²SCAN-D3 relaxation, 6 runs (79 to 82 atoms): 221 to 1,211 s each on 16 vCPUs (AMD EPYC, Intel Xeon).", "r²SCAN-D3 single point, 6 runs (79 to 82 atoms): 11 to 39 s each on 16 vCPUs (AMD EPYC, Intel Xeon).", "HSE06 single point, 6 runs (79 to 82 atoms): 28 to 129 s each on 16 vCPUs (AMD EPYC, Intel Xeon)."]}